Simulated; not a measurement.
{"film": "amorphous In–W–Zn oxide (In:W:Zn = 3:1:2)", "defect": "an oxygen vacancy", "series": "Oxygen vacancies in amorphous In–W–Zn oxide (In:W:Zn = 3:1:2), from site to site", "method": "Plane-wave PAW DFT in our DFT code, at the one k-point (¼, ¼, ¼) and at the film's own fixed lattice. r²SCAN found the structures, with the middle of a smooth cutoff at 330 eV in the searches and then at 540 eV. HSE06, DD-PBE0 and HISS are single points at those structures, at 510 eV. DD-PBE0 has 1/ε∞ = 0.254 of exact exchange, by the film's calculated ε∞, and HISS is a double range-separated hybrid. An even number of electrons was relaxed without spin, and then tested for a lower magnetic state in r²SCAN, but in the hybrids' single points only at saddles with a narrow gap, and where W has about a fifth or more of r²SCAN's highest filled level. \"HSE06, relaxed\" is no single point, but has each structure converged again in HSE06. At each charge DFT relaxed starting structures about the site, and for a full shell that stayed there a learned potential proposed more. The lowest form at the site was taken, which needn't be the lowest in the cell. Where hops were searched, it then settled, step by step, into any lower minimum that it reaches with its electrons kept, either over less than 0.2 eV or, if that minimum is no hop away, by a way no higher than its lowest hop. Values are for the settled form unless they say otherwise. No search was made for single electrons on one or two W ions, which r²SCAN may not hold. A vacancy lies at that O site of the perfect film which is left over when all O are matched to those by the least movement, so it can move while trapped electrons stay on some of the same metals. An ionised one often settles at another site, and its main level then includes that move. Annealing, which wasn't done, would let an ionised one find lower sites and the glass close up further about it, and so raise its levels. Where no other start held two electrons, some moved metals or an O by 1 to 3 Å to make room for them, and how fast such a form arises is unknown. A hop moves an O or H by over 1.5 Å to another site, or changes what an H is bonded to. It keeps any trapped electrons at every minimum and saddle on its way, and in r²SCAN has a barrier back of at least 0.15 eV. Its barrier is r²SCAN's highest saddle over the start, with no zero-point energy or correction for images. Where it has several, those within 0.1 eV of that one were tested too, and some lower ones, as where its prefactor is large. Its rate adds the waiting time over any of them that lengthens the wait by a quarter or more in some method. An untested one may still be the slowest. A rate is along that one way, and counts no time in any minimum but the start. A hop's end may fall further. A single hop may be undone, so these aren't the activation energies of diffusion. Climbing-image nudged elastic bands (NEBs) ran towards the likeliest neighbouring minima. A saddle was sought at each hump, and any that converged was relaxed down both sides, until saddles, or NEBs with no hump, joined the two ends, or a few rounds had run. The lowest hops found are given, with each sort of end in turn. Rates are from harmonic transition-state theory with quantum modes and no thermal expansion, times Skodje and Truhlar's tunnelling factor for a parabolic barrier. A prefactor is one saddle's rate divided by exp(−barrier/kT), so it includes the zero-point energy, which the barrier leaves out. Every method's rate has r²SCAN's prefactor, in which any other mode within 15 cm⁻¹ of zero counts as 15. The modes are the whole cell's, at the lower cutoff. Structures and charges are r²SCAN's. A metal counts as bonded to O and to H within 2.65 and 2.45 Å for In, 2.55 and 2.25 Å for W and 2.5 and 2.25 Å for Zn. A bond to O is broken or made if it passes that by 0.15 Å on both sides. Coordinates are in Å from the O, the vacant site, the H or the middle of two H.", "film's_making": "The film is modelled by 6 cubic and periodic cells of 155 atoms, with no surface and no hydrogen of their own. They're fully oxidised (In at +3, W at +6, Zn at +2), so no cation dopes them, and they have no carriers. A learned potential cooled each from a melt, at 30 K/ps from 1,900 to 700 K, at no pressure. Its cations began mixed at random, and cells so small can't show whether they would separate. r²SCAN relaxed the cells to zero pressure, though a cube keeps a shear stress, mostly of 1 to 2 GPa, and aged them: it put a vacancy (neutral, and +2) or a proton at each O, or a hydride beside each metal atom, relaxed, undid that and relaxed again, and kept forms that were over 0.04 eV lower with no O–O or metal–metal bond. A wider search can still find lower ones. A sputtered or ALD film isn't made so, and its structure may differ.", "known_errors": "A random sample of defects was repeated, across some tens of amorphous oxides of In or Sn with various other cations. At the same structures, 55 r²SCAN barriers differed in VASP by 0.04 eV (root mean square; 5% of their mean). Against the RPA at the same structures, 227 barriers differed by 14% of their mean in r²SCAN, 8% in HSE06, 7% in DD-PBE0 and 18% in HISS (root mean squares). On average r²SCAN's were 7% lower, and HISS's 7% higher. The following tests are of the same methods in amorphous In–Ga–Zn oxides, and not in this film. At 34 sites r²SCAN's search was repeated with twice the effort and another seed. Of their 50 lowest barriers, 37 stayed within 0.05 eV. The rest moved by a median of 24%, and three several-fold, mostly as the defect began in another form. At the full cutoff and with opposite finite differences, 12 hops' r²SCAN prefactors moved by 0.08 of a decade (root mean square; 20%), but the harmonic approximation itself wasn't tested. Converged again in cells eight times as large, in r²SCAN at the lower cutoff, 61 barriers moved by 0.10 eV (root mean square; 12% of their mean), and most where the defect rearranges the film widely. Nine more had saddles whose filled level lay over r²SCAN's conduction edge or within 0.3 eV of it, and at least four of those ionised. Even with their electrons kept at the defect, the nine fell by 25% on average (17% in HSE06 at those structures), and two by over 75%. ", "lab_check": "Nothing that this method gives for defects in this film has been checked against measurements. Against six measured amorphous oxides with Sn or Mg, HSE06's gaps were on average 31% too narrow, and HISS's and DD-PBE0's 12 and 15% off (root mean squares). What follows is of the same method in oxides of In, Ga and Zn alone. We found no measured barrier or rate that is known to be this defect's, so these values are unchecked. Models of films' anneals and transistors' drift that were built on like calculations have missed their tests against measurements.", "cell": {"atoms": "In30 W10 Zn20 O95", "side_Å": 12.61, "film's_density_g/cm³": 6.67}, "site": "cell 3, site 122 (WZn), an O that was chosen at random, apart from its cell's others", "charges": [{"charge": "+2", "start": {"vacant_O_site_in_the_perfect_film,_which_isn't_the_chosen_one": {"its_metals_(and_how_many_O_each_has)": "Zn at 2.00 Å (4 O), Zn at 2.03 Å (4 O), In at 2.15 Å (5 O), In at 2.26 Å (6 O)", "Bader_charge_e": -1.26, "electron's_potential_energy_over_the_mean_at_O_eV": 0.42}}, "search": "12 relaxations at neighbouring places, 32 NEBs and 33 saddles", "hops": [{"hop": "the vacancy moves", "saddles_on_the_way": 1, "film's_change": {"furthest_move": "O by 2.03 Å", "move_over_0.5_Å": "2 O, 1 Zn, 1 W and 1 In", "bonds_broken": "2 In–O, 1 W–O and 2 Zn–O", "bonds_made": "1 In–O and 1 Zn–O"}, "saddle": {"its_unstable_mode_moves_most": "O", "moving_O's_metals": "In at 2.04 Å (5 O), In at 2.30 Å (6 O), W at 2.43 Å (6 O)", "atoms_within_3.5_Å_of_the_moving_O_xyz": "O 0.00 0.00 0.00; In 1.48 -0.44 -1.33; In 1.41 0.65 1.69; W -2.33 0.16 -0.67; O -2.16 1.02 0.92; O -2.10 -1.77 0.86; Zn -1.63 -0.39 2.34; O 3.01 0.23 0.23; O -2.08 -1.33 -1.76; O -0.22 0.82 2.94; O -2.01 1.44 -1.83; O -0.13 3.06 -0.70; Zn -0.21 1.84 -2.63; O 1.73 1.46 -2.28; O 2.16 -2.42 -0.70; Zn -1.65 2.96 0.51", "imaginary_wavenumber_cm⁻¹": 52}, "end": {"metals_about_the_emptied_site": "InWZn"}, "end_over_the_start_eV": {"r²SCAN": 0.21, "HSE06": 0.14, "DD-PBE0": 0.14, "HISS": 0.1, "HSE06, relaxed": 0.19}, "barrier_eV": {"r²SCAN": 0.77, "HSE06": 0.87, "DD-PBE0": 0.87, "HISS": 0.92, "HSE06, relaxed": 0.91}, "barrier's_range_across_methods": {"eV": 0.15, "percent_of_their_mean": 17}, "zero-point_change_eV": 0.0, "rates": {"100 °C": {"prefactor_THz": 4.3, "log10_of_the_rate_per_second": {"r²SCAN": 2.2, "HSE06": 0.9, "DD-PBE0": 0.9, "HISS": 0.2, "HSE06, relaxed": 0.3}, "range_in_decades": 2.0}, "250 °C": {"prefactor_THz": 4.4, "log10_of_the_rate_per_second": {"r²SCAN": 5.2, "HSE06": 4.3, "DD-PBE0": 4.3, "HISS": 3.8, "HSE06, relaxed": 3.8}, "range_in_decades": 1.4}, "400 °C": {"prefactor_THz": 4.5, "log10_of_the_rate_per_second": {"r²SCAN": 6.8, "HSE06": 6.2, "DD-PBE0": 6.2, "HISS": 5.7, "HSE06, relaxed": 5.8}, "range_in_decades": 1.1}}}, {"hop": "the vacancy moves", "saddles_on_the_way": 4, "at_the_highest": "a rearrangement on the way", "film's_change": {"furthest_move": "O by 2.08 Å", "move_over_0.5_Å": "12 O, 5 Zn and 2 In", "bonds_broken": "4 In–O and 7 Zn–O", "bonds_made": "7 In–O and 5 Zn–O"}, "saddle": {"its_unstable_mode_moves_most": "Zn", "moving_O's_metals": "Zn at 1.99 Å (5 O), In at 2.07 Å (5 O), In at 2.34 Å (6 O)", "atoms_within_3.5_Å_of_the_moving_O_xyz": "O 0.00 0.00 0.00; Zn 0.07 -1.90 0.59; In 0.25 0.92 -1.83; In 0.82 1.84 1.19; Zn -2.19 0.81 1.28; O 1.34 0.16 2.39; O 2.16 1.79 -0.48; O -1.91 0.87 -2.06; O -1.04 2.12 2.03; O -3.15 -0.43 0.17; O 2.01 -2.30 1.40", "imaginary_wavenumber_cm⁻¹": 68}, "end": {"metals_about_the_emptied_site": "In2Zn2"}, "end_over_the_start_eV": {"r²SCAN": 0.63, "HSE06": 0.65, "DD-PBE0": 0.65, "HISS": 0.59, "HSE06, relaxed": 0.74}, "barrier_eV": {"r²SCAN": 0.88, "HSE06": 0.9, "DD-PBE0": 0.9, "HISS": 0.81, "HSE06, relaxed": 0.98}, "barrier's_range_across_methods": {"eV": 0.16, "percent_of_their_mean": 18}, "zero-point_change_eV": 0.05, "other_saddles_that_slow_it": [{"over_r²SCAN's_highest_eV": {"r²SCAN": -0.07, "HSE06": -0.08, "DD-PBE0": -0.08, "HISS": -0.07}, "imaginary_wavenumber_cm⁻¹": 64, "zero-point_change_eV": 0.06, "prefactor_THz": {"100 °C": 0.044, "250 °C": 0.058, "400 °C": 0.065}}], "rates": {"100 °C": {"prefactor_THz": 0.2, "log10_of_the_rate_per_second": {"r²SCAN": -0.7, "HSE06": -1.0, "DD-PBE0": -1.0, "HISS": 0.1, "HSE06, relaxed": -2.1}, "range_in_decades": 2.2}, "250 °C": {"prefactor_THz": 0.25, "log10_of_the_rate_per_second": {"r²SCAN": 2.7, "HSE06": 2.5, "DD-PBE0": 2.5, "HISS": 3.3, "HSE06, relaxed": 1.7}, "range_in_decades": 1.6}, "400 °C": {"prefactor_THz": 0.28, "log10_of_the_rate_per_second": {"r²SCAN": 4.5, "HSE06": 4.4, "DD-PBE0": 4.4, "HISS": 5.0, "HSE06, relaxed": 3.8}, "range_in_decades": 1.2}}, "notes": ["Its rates count the other saddle given too, while the barrier and the prefactor beside them are those of r²SCAN's highest alone. A height over it is from single points at both saddles, as the search left them, with spin tested only at a narrow gap. Relaxed HSE06 takes HSE06's."]}, {"hop": "the vacancy moves", "saddles_on_the_way": 2, "film's_change": {"furthest_move": "O by 2.88 Å", "move_over_0.5_Å": "8 O, 4 In and 1 Zn", "bonds_broken": "11 In–O and 7 Zn–O", "bonds_made": "7 In–O, 1 W–O and 4 Zn–O"}, "saddle": {"its_unstable_mode_moves_most": "O", "moving_O's_metals": "In at 2.15 Å (5 O), In at 2.15 Å (5 O), In at 2.34 Å (6 O)", "atoms_within_3.5_Å_of_the_moving_O_xyz": "O 0.00 0.00 0.00; In -1.78 -0.50 1.09; In 0.06 -0.44 -2.10; In 1.88 -0.61 1.24; O 0.96 1.22 1.99; O -1.11 -2.42 0.35; W -0.01 2.56 0.82; O -1.79 2.16 0.10; O 0.63 2.63 -0.90; O -2.15 -0.38 -2.24; O 2.98 1.04 -0.10; O 2.77 -1.76 -0.24; O 1.87 0.81 -2.63; O -1.20 -0.46 3.10; Zn -2.58 1.49 -1.61; O 0.70 -2.44 -2.32", "imaginary_wavenumber_cm⁻¹": 35}, "end": {"metals_about_the_emptied_site": "In3Zn"}, "end_over_the_start_eV": {"r²SCAN": 0.72, "HSE06": 0.88, "DD-PBE0": 0.87, "HISS": 0.89}, "barrier_eV": {"r²SCAN": 1.32, "HSE06": 1.56, "DD-PBE0": 1.56, "HISS": 1.78, "HSE06, relaxed": 1.65}, "barrier's_range_across_methods": {"eV": 0.46, "percent_of_their_mean": 29}, "zero-point_change_eV": -0.05, "rates": {"100 °C": {"prefactor_THz": 38.0, "log10_of_the_rate_per_second": {"r²SCAN": -4.3, "HSE06": -7.4, "DD-PBE0": -7.4, "HISS": -10.5, "HSE06, relaxed": -8.6}, "range_in_decades": 6.2}, "250 °C": {"prefactor_THz": 32.0, "log10_of_the_rate_per_second": {"r²SCAN": 0.8, "HSE06": -1.5, "DD-PBE0": -1.5, "HISS": -3.7, "HSE06, relaxed": -2.3}, "range_in_decades": 4.4}, "400 °C": {"prefactor_THz": 30.0, "log10_of_the_rate_per_second": {"r²SCAN": 3.6, "HSE06": 1.8, "DD-PBE0": 1.8, "HISS": 0.1, "HSE06, relaxed": 1.2}, "range_in_decades": 3.4}}, "notes": ["At the end, relaxing in HSE06 led to another structure, with a move of 1.1 Å, so that has no value."]}]}, {"charge": "0", "start": {"vacant_O_site_in_the_perfect_film,_which_isn't_the_chosen_one": {"its_metals_(and_how_many_O_each_has)": "W at 1.77 Å (5 O), Zn at 2.00 Å (4 O)", "Bader_charge_e": -1.07, "electron's_potential_energy_over_the_mean_at_O_eV": -0.35}, "trapped_electrons": {"of_the_highest_filled_level": "W with 4 O has 31% (and gains 0.63 e), Zn with 3 O has 20% (and gains 0.37 e)", "closest_of_those_metals": "W–Zn at 2.71 Å, against 3.20 in the perfect film"}}, "search": "21 relaxations at neighbouring places, 33 NEBs and 41 saddles", "ionising": "It can give electrons to the conduction band. In r²SCAN the lowest such way found has its top 0.40 eV over the start. That is only an upper bound, and has no rate, since the band lies well over its true edge at this k-point. That way is lower than any hop that was found at this charge, so in r²SCAN it would probably ionise first.", "hops": [{"hop": "the vacancy moves", "saddles_on_the_way": 5, "at_the_highest": "a rearrangement on the way", "film's_change": {"furthest_move": "O by 3.07 Å", "move_over_0.5_Å": "11 O, 1 In and 3 Zn", "bonds_broken": "5 In–O and 3 Zn–O", "bonds_made": "3 In–O and 3 Zn–O"}, "saddle": {"its_unstable_mode_moves_most": "O", "moving_O's_metals": "Zn at 1.92 Å (4 O), Zn at 1.96 Å (4 O), In at 2.08 Å (5 O)", "atoms_within_3.5_Å_of_the_moving_O_xyz": "O 0.00 0.00 0.00; Zn -1.67 -0.71 0.64; Zn -0.29 0.67 -1.82; In 1.93 -0.66 -0.44; Zn -0.03 2.63 0.43; O 1.77 1.08 -1.77; O -0.38 1.75 2.10; O -1.81 -1.79 -1.20; O -1.13 2.30 -1.26; O 1.30 -2.42 -1.46; O 2.54 -1.18 1.59; Zn -0.29 -2.08 -2.51; O -3.33 0.34 0.27; O -2.05 -0.37 2.65; O -0.01 -0.39 -3.39", "imaginary_wavenumber_cm⁻¹": 43}, "end": {"trapped_electrons": {"of_the_highest_filled_level": "W with 4 O has 34% (and gains 0.68 e), Zn with 3 O has 22% (and gains 0.38 e)", "closest_of_those_metals": "W–Zn at 2.77 Å, against 3.21 in the perfect film"}, "metals_about_the_emptied_site": "WZn"}, "end_over_the_start_eV": {"r²SCAN": 0.74, "HSE06": 0.6, "DD-PBE0": 0.6, "HISS": 0.59, "HSE06, relaxed": 0.55}, "barrier_eV": {"r²SCAN": 0.89, "HSE06": 0.73, "DD-PBE0": 0.71, "HISS": 0.56, "HSE06, relaxed": 0.74}, "barrier's_range_across_methods": {"eV": 0.33, "percent_of_their_mean": 46}, "zero-point_change_eV": 0.0, "other_saddles_that_slow_it": [{"over_r²SCAN's_highest_eV": {"r²SCAN": 0.0, "HSE06": -0.03, "DD-PBE0": -0.03, "HISS": -0.03}, "imaginary_wavenumber_cm⁻¹": 114, "zero-point_change_eV": 0.0, "prefactor_THz": {"100 °C": 11.0, "250 °C": 13.0, "400 °C": 14.0}}, {"over_r²SCAN's_highest_eV": {"r²SCAN": -0.01, "HSE06": 0.05, "DD-PBE0": 0.06, "HISS": 0.22}, "imaginary_wavenumber_cm⁻¹": 52, "zero-point_change_eV": 0.0, "prefactor_THz": {"100 °C": 14.0, "250 °C": 15.0, "400 °C": 16.0}}], "rates": {"100 °C": {"prefactor_THz": 10.0, "log10_of_the_rate_per_second": {"r²SCAN": 0.6, "HSE06": 2.5, "DD-PBE0": 2.6, "HISS": 2.6, "HSE06, relaxed": 2.3}, "range_in_decades": 2.0}, "250 °C": {"prefactor_THz": 11.0, "log10_of_the_rate_per_second": {"r²SCAN": 4.1, "HSE06": 5.5, "DD-PBE0": 5.6, "HISS": 5.7, "HSE06, relaxed": 5.3}, "range_in_decades": 1.6}, "400 °C": {"prefactor_THz": 12.0, "log10_of_the_rate_per_second": {"r²SCAN": 6.0, "HSE06": 7.1, "DD-PBE0": 7.2, "HISS": 7.3, "HSE06, relaxed": 7.0}, "range_in_decades": 1.3}}, "notes": ["Its rates count the other saddles given too, while the barrier and the prefactor beside them are those of r²SCAN's highest alone. A height over it is from single points at both saddles, as the search left them, with spin tested only at a narrow gap. Relaxed HSE06 takes HSE06's."]}], "notes": ["The search went on past any minimum in which its electrons stayed on the same two metals, or in the same lone pair of a Sn, Sb or Ge, and counted that as its own site."]}], "note_on_the_runs": "A run of rough relaxations has up to four, with the time of all and the steps of the longest.", "run_times": ["rough r²SCAN relaxations of a search, in our DFT code, 11 runs (154 atoms): 199 to 863 s each on 4 vCPUs (AMD EPYC, Intel Xeon).", "rough r²SCAN bands, with their saddles and descents, in our DFT code, 65 runs (154 atoms): 343 to 6,709 s each on 4 vCPUs (AMD EPYC, Intel Xeon).", "r²SCAN saddle search and single point, in our DFT code, 5 runs (154 atoms): 749 to 1,769 s each on 8 vCPUs (Intel Xeon).", "single points in HSE06, DD-PBE0, HISS, with the search for lower states, in our DFT code, 8 runs (154 atoms): 42 to 154 s each on one H100.", "HSE06 saddle search and single point, in our DFT code, 4 runs (154 atoms): 38 to 51 s each on one H100.", "r²SCAN relaxation and single point, in our DFT code, 4 runs (154 atoms): 273 to 1,749 s each on 8 vCPUs (AMD EPYC, Intel Xeon).", "HSE06 relaxation and single point, in our DFT code, 4 runs (154 atoms): 26 to 32 s each on one H100.", "the whole cell's rough r²SCAN force constants, by finite differences, in our DFT code, 10 runs (154 atoms): 144 to 211 s each on one H100.", "single points in r²SCAN, HSE06, DD-PBE0, HISS, with the search for lower states, in our DFT code, 9 runs (154 atoms): 45 to 175 s each on one H100."]}